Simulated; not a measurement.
{"series": "Wet etching of In(OH)₂(H₂O)–AsH₂ by HF", "what_changes": "the number of explicit waters", "about": "These values are gathered from the members' own records, and the series may have further members that aren't given here. A pair of members is compared in the methods that have both. The methods disagree on it if two put it in opposite orders, each by more than any stated margin, and it's otherwise too close to tell if one is within that margin. Signs are counted likewise. A percentage is null where the mean size is within the margin. Agreement between methods doesn't show that they're right.", "quantities": [{"quantity": "the free-energy barrier at 25 °C, in kJ/mol, as the largest rise from the separate reactants, their complex or an intermediate", "methods_and_checks": ["Each cluster is a free molecule, whose name gives the bond that breaks after a dash, or as atoms 1 and 2 of its SMILES, and one step's rate isn't a film's etch rate. The functionals' values are def2-TZVPD single points by PySCF 2.15.1, in SMD water unless another continuum is named, on B3LYP-D4's structures, which a learned potential proposed, and with B3LYP-D4's vibrations. Any CCSD(T) is Psi4 1.11's DLPNO, with MP2's correction to the basis limit and ωB97M-V's solvation. The separate reactants are the cluster alone, and the etchant with its waters, each at 1 mol/L but for water, which is pure. Every method's barrier is along the path whose top is the lowest found by ωB97M-V, though it may start from a minimum beside that path, and every method's highest free energy is on that same path, which needn't be the lowest by the other methods. These calculations missed their check against measurements. ωB97M-V's barriers are 13 kJ/mol (17%) off on average for molecules in water, and order 49 of 53 clearly different pairs rightly, but its differences are about as far off as the measured ones are large. Against films' etch rates it's 27 kJ/mol (30%) off for Si, Ge and their compounds, and 44 (54%) too low for metals' oxides. It orders only 24 of 35 clear pairs of films rightly, and wrongly makes nitride faster than silica in dilute HF, and Ge slower than Si in H₂O₂.", "A metal starts with at most four neighbours here, fewer than it has in many solids, and so may react far more easily than its film. Its levels include its uptake of water, which is taken to be fast, so they aren't like for like with a nonmetal's. It can take up only the case's own few waters, which it shares with any second metal, so it may still have too few."], "members": [{"member": "no further water molecules", "note": "Binding first.", "ωB97M-V": 118.8, "PBE0-D3(BJ)": 102.9, "r²SCAN-D4": 107.6, "LC-ωPBE-D3(BJ)": 98.3, "CCSD(T)": 124.3, "ωB97M-V in C-PCM": 147.3}, {"member": "1 further water molecule", "note": "Binding first.", "ωB97M-V": 103.6, "PBE0-D3(BJ)": 93.0, "r²SCAN-D4": 93.2, "LC-ωPBE-D3(BJ)": 81.8, "CCSD(T)": 109.2, "ωB97M-V in C-PCM": 115.0}, {"member": "2 further water molecules", "note": "Binding first.", "ωB97M-V": 102.6, "PBE0-D3(BJ)": 93.9, "r²SCAN-D4": 91.1, "LC-ωPBE-D3(BJ)": 84.1, "ωB97M-V in C-PCM": 119.4}, {"member": "3 further water molecules", "note": "Binding first.", "ωB97M-V": 97.7, "PBE0-D3(BJ)": 95.6, "r²SCAN-D4": 87.4, "LC-ωPBE-D3(BJ)": 81.4, "CCSD(T)": 106.0, "ωB97M-V in C-PCM": 103.7}, {"member": "4 further water molecules", "note": "Binding first.", "ωB97M-V": 100.5, "PBE0-D3(BJ)": 98.9, "r²SCAN-D4": 88.1, "LC-ωPBE-D3(BJ)": 86.4, "ωB97M-V in C-PCM": 106.8}, {"member": "6 further water molecules", "note": "Binding first.", "ωB97M-V": 92.3, "PBE0-D3(BJ)": 84.7, "r²SCAN-D4": 84.9, "LC-ωPBE-D3(BJ)": 72.8, "ωB97M-V in C-PCM": 114.5}], "agreement": {"margin": 4.0, "all methods": {"on_each_member's_sign": {"agree": 6, "disagree": 0}, "on_each_pair's_order": {"agree": 5, "disagree": 4, "too_close_to_tell": 6}}, "PBE0-D3(BJ) against ωB97M-V": {"on_each_member's_sign": {"agree": 6, "disagree": 0}, "on_each_pair's_order": {"agree": 8, "disagree": 0, "too_close_to_tell": 7}, "mean_difference": -7.75, "mean_absolute_difference_as_percent_of_the_mean_size": 7.6, "mean_absolute_difference_in_changes_between_members_as_percent_of_their_mean_size": 64.4}, "r²SCAN-D4 against ωB97M-V": {"on_each_member's_sign": {"agree": 6, "disagree": 0}, "on_each_pair's_order": {"agree": 8, "disagree": 0, "too_close_to_tell": 7}, "mean_difference": -10.5, "mean_absolute_difference_as_percent_of_the_mean_size": 10.3, "mean_absolute_difference_in_changes_between_members_as_percent_of_their_mean_size": 19.3}, "LC-ωPBE-D3(BJ) against ωB97M-V": {"on_each_member's_sign": {"agree": 6, "disagree": 0}, "on_each_pair's_order": {"agree": 9, "disagree": 0, "too_close_to_tell": 6}, "mean_difference": -18.4, "mean_absolute_difference_as_percent_of_the_mean_size": 18.0, "mean_absolute_difference_in_changes_between_members_as_percent_of_their_mean_size": 34.2}, "ωB97M-V in C-PCM against ωB97M-V": {"on_each_member's_sign": {"agree": 6, "disagree": 0}, "on_each_pair's_order": {"agree": 8, "disagree": 2, "too_close_to_tell": 5}, "mean_difference": 15.2, "mean_absolute_difference_as_percent_of_the_mean_size": 14.8, "mean_absolute_difference_in_changes_between_members_as_percent_of_their_mean_size": 108.7}, "CCSD(T) against ωB97M-V": {"on_each_member's_sign": {"agree": 3, "disagree": 0}, "on_each_pair's_order": {"agree": 2, "disagree": 0, "too_close_to_tell": 1}, "mean_difference": 6.47, "mean_absolute_difference_as_percent_of_the_mean_size": 6.1, "mean_absolute_difference_in_changes_between_members_as_percent_of_their_mean_size": 13.3}}}, {"quantity": "the path's highest free energy above the separate reactants at 25 °C, in kJ/mol", "methods_and_checks": ["Each cluster is a free molecule, whose name gives the bond that breaks after a dash, or as atoms 1 and 2 of its SMILES, and one step's rate isn't a film's etch rate. The functionals' values are def2-TZVPD single points by PySCF 2.15.1, in SMD water unless another continuum is named, on B3LYP-D4's structures, which a learned potential proposed, and with B3LYP-D4's vibrations. Any CCSD(T) is Psi4 1.11's DLPNO, with MP2's correction to the basis limit and ωB97M-V's solvation. The separate reactants are the cluster alone, and the etchant with its waters, each at 1 mol/L but for water, which is pure. Every method's barrier is along the path whose top is the lowest found by ωB97M-V, though it may start from a minimum beside that path, and every method's highest free energy is on that same path, which needn't be the lowest by the other methods. These calculations missed their check against measurements. ωB97M-V's barriers are 13 kJ/mol (17%) off on average for molecules in water, and order 49 of 53 clearly different pairs rightly, but its differences are about as far off as the measured ones are large. Against films' etch rates it's 27 kJ/mol (30%) off for Si, Ge and their compounds, and 44 (54%) too low for metals' oxides. It orders only 24 of 35 clear pairs of films rightly, and wrongly makes nitride faster than silica in dilute HF, and Ge slower than Si in H₂O₂.", "A metal starts with at most four neighbours here, fewer than it has in many solids, and so may react far more easily than its film. Its levels include its uptake of water, which is taken to be fast, so they aren't like for like with a nonmetal's. It can take up only the case's own few waters, which it shares with any second metal, so it may still have too few."], "members": [{"member": "no further water molecules", "ωB97M-V": 67.5, "PBE0-D3(BJ)": 56.4, "r²SCAN-D4": 52.4, "LC-ωPBE-D3(BJ)": 48.0, "CCSD(T)": 79.9, "ωB97M-V in C-PCM": 89.5}, {"member": "1 further water molecule", "ωB97M-V": 72.1, "PBE0-D3(BJ)": 58.7, "r²SCAN-D4": 54.1, "LC-ωPBE-D3(BJ)": 54.4, "CCSD(T)": 83.7, "ωB97M-V in C-PCM": 79.2}, {"member": "2 further water molecules", "ωB97M-V": 69.6, "PBE0-D3(BJ)": 56.0, "r²SCAN-D4": 49.4, "LC-ωPBE-D3(BJ)": 53.9, "ωB97M-V in C-PCM": 80.6}, {"member": "3 further water molecules", "ωB97M-V": 64.1, "PBE0-D3(BJ)": 57.3, "r²SCAN-D4": 46.2, "LC-ωPBE-D3(BJ)": 49.9, "CCSD(T)": 77.0, "ωB97M-V in C-PCM": 64.3}, {"member": "4 further water molecules", "ωB97M-V": 62.3, "PBE0-D3(BJ)": 55.8, "r²SCAN-D4": 42.8, "LC-ωPBE-D3(BJ)": 49.7, "ωB97M-V in C-PCM": 60.5}, {"member": "6 further water molecules", "ωB97M-V": 51.7, "PBE0-D3(BJ)": 48.1, "r²SCAN-D4": 38.0, "LC-ωPBE-D3(BJ)": 37.6, "ωB97M-V in C-PCM": 57.5}], "agreement": {"margin": 4.0, "all methods": {"on_each_member's_sign": {"agree": 6, "disagree": 0}, "on_each_pair's_order": {"agree": 4, "disagree": 2, "too_close_to_tell": 9}}, "PBE0-D3(BJ) against ωB97M-V": {"on_each_member's_sign": {"agree": 6, "disagree": 0}, "on_each_pair's_order": {"agree": 5, "disagree": 0, "too_close_to_tell": 10}, "mean_difference": -9.17, "mean_absolute_difference_as_percent_of_the_mean_size": 14.2, "mean_absolute_difference_in_changes_between_members_as_percent_of_their_mean_size": 58.9}, "r²SCAN-D4 against ωB97M-V": {"on_each_member's_sign": {"agree": 6, "disagree": 0}, "on_each_pair's_order": {"agree": 9, "disagree": 0, "too_close_to_tell": 6}, "mean_difference": -17.4, "mean_absolute_difference_as_percent_of_the_mean_size": 27.0, "mean_absolute_difference_in_changes_between_members_as_percent_of_their_mean_size": 36.0}, "LC-ωPBE-D3(BJ) against ωB97M-V": {"on_each_member's_sign": {"agree": 6, "disagree": 0}, "on_each_pair's_order": {"agree": 9, "disagree": 0, "too_close_to_tell": 6}, "mean_difference": -15.6, "mean_absolute_difference_as_percent_of_the_mean_size": 24.2, "mean_absolute_difference_in_changes_between_members_as_percent_of_their_mean_size": 36.8}, "ωB97M-V in C-PCM against ωB97M-V": {"on_each_member's_sign": {"agree": 6, "disagree": 0}, "on_each_pair's_order": {"agree": 9, "disagree": 1, "too_close_to_tell": 5}, "mean_difference": 7.38, "mean_absolute_difference_as_percent_of_the_mean_size": 12.4, "mean_absolute_difference_in_changes_between_members_as_percent_of_their_mean_size": 120.0}, "CCSD(T) against ωB97M-V": {"on_each_member's_sign": {"agree": 3, "disagree": 0}, "on_each_pair's_order": {"agree": 1, "disagree": 0, "too_close_to_tell": 2}, "mean_difference": 12.3, "mean_absolute_difference_as_percent_of_the_mean_size": 18.1, "mean_absolute_difference_in_changes_between_members_as_percent_of_their_mean_size": 16.2}}}]}